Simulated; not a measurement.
{"material": "I4/mcm RbN₃(100) on P-3m1 Ge₂Sb₂Te₅(0001)", "family": "junctions of semiconductors and insulators", "design": {"substrate": "Ge2Sb2Te5", "film": "RbN3", "fit": 1}, "method": "One abrupt interface between two stoichiometric slabs in vacuum, at 0 K, with the film strained to the substrate. Indices are on the axes of each space group's standard setting. Each crystal was relaxed beforehand in r²SCAN+rVV10 in VASP. The learned potential PET-MAD ranked its faces and endings, and with D3 chose the arrangement, and but for magnetic metals and some other magnets set the film's thinning and inner displacements and each slab's far face, which DFT holds as they are. r²SCAN+rVV10 in our DFT code (PAW, 480 eV, dipole correction) relaxed up to 6 Å on each side of the interface, and the same atoms of each slab alone, for up to three pairs of endings. The values are those of the pair with the highest work of separation less the cost of its two cuts, which is the potential's less what the bare slabs gain in DFT. Band edges are those of the unstrained bulk crystals in HSE06, plus any spin–orbit shift from r²SCAN in VASP, lined up by the atoms' potentials in each slab's middle, and followed to the interface along any field there.", "check_against_measurements": {"summary": "The valence offsets were compared with published measurements on 103 pairs, whatever face was measured, and the conduction offsets on 40, many of them derived from measured gaps. They were 0.91 and 0.93 eV off (root mean square). Half of the valence offsets were within 0.38 eV, but 19 missed by over 1 eV, and the worst by 3.9 eV. Sorted afterwards, those with a face that is said to be made neutral by a partly filled plane, or with a warning of a field, did no better than predicting no change, and those with a gap of over 6 eV were about 1.2 eV off. The work and the dipole are unchecked. About a fifth of the library was added after this comparison: most of its magnets, ordered alloys and semimetals, every crystal of over 24 atoms, and those with Pr, Nd or a noble gas.", "properties": {"valence offset": {"bar": "missed, with a mean error in a change of 0.92 eV, against a bar of 0.35 and 1.76 for predicting no change", "least_change_taken_as_resolved": "0.95 eV"}, "conduction offset": {"bar": "missed, with a mean error in a change of 0.70 eV, against a bar of 0.35 and 1.42 for predicting no change", "least_change_taken_as_resolved": "0.95 eV"}}}, "warnings": ["Spin–orbit coupling may close or invert Ge₂Sb₂Te₅'s gap, which these edges don't allow for, so they may be out by a few tenths of an eV.", "Ge₂Sb₂Te₅ is a small ordered cell, which stands for a crystal whose mixed atoms are usually disordered. Its gap and band edges may differ from a random one's by a few tenths of an eV.", "Nothing tests how far the two crystals would react in time, or whether this interface could be grown. Other faces, endings or oxygen contents can give very different values."], "caution": "Some of these results are doubtful; see the notes after them.", "substrate": {"formula": "Ge2Sb2Te5", "space_group": "P-3m1", "lattice_lengths_A": [4.243, 4.243, 17.33], "face": "(0001)", "cells_in_the_ending": 1, "outer_planes_before_relaxing": "Te, Sb at 1.7 Å", "on_the_relaxed_bare_face": "each element's outermost atom lies at a depth of 0.0 Å for Te, 1.7 Å for Sb and 5.4 Å for Ge", "hse06_gap_eV": 0.33, "r2scan_rvv10_gap_without_spin_orbit_coupling_eV": 0.37, "spin_orbit_coupling_included": true, "bare_ionisation_energy_eV": 4.65, "bare_electron_affinity_eV": 4.32}, "film": {"formula": "RbN3", "space_group": "I4/mcm", "lattice_lengths_A": [6.255, 6.255, 7.357], "face": "(100)", "cells_in_the_ending": 1, "outer_planes_before_relaxing": "N₂, Rb₂N₂ at 0.8 Å, N₂ at 1.7 Å", "on_the_relaxed_bare_face": "each element's outermost atom lies at a depth of 0.0 Å for N and 0.8 Å for Rb", "note": "The lattice lengths are the unstrained crystal's, and the bare levels the strained film's.", "hse06_gap_eV": 5.56, "r2scan_rvv10_gap_without_spin_orbit_coupling_eV": 4.67, "spin_orbit_coupling_included": true, "bare_ionisation_energy_eV": 6.0, "bare_electron_affinity_eV": 0.44}, "fit": "2 cells of RbN₃(100) on 6 of Ge₂Sb₂Te₅(0001), with [001] along [1-100], in 93.6 Å² and 204 atoms; the film is strained by +1.8% and −0.1% in the plane and +0.8% along its normal", "values": {"valence_offset_eV": -1.59, "conduction_offset_eV": 3.64, "work_of_separation_J_per_m2": 0.22, "shortest_distance_across_A": 3.41, "interface_dipole_eV": -0.24, "alignment": "straddling (type I), with the lower conduction edge in Ge₂Sb₂Te₅ and the higher valence edge in Ge₂Sb₂Te₅"}, "standard_errors": {}, "definitions": {"valence_offset_eV": "The film's valence edge less the substrate's.", "conduction_offset_eV": "The film's conduction edge less the substrate's.", "work_of_separation_J_per_m2": "The energy to part the interface into two relaxed slabs, with the film still strained.", "shortest_distance_across_A": "The shortest distance between an atom of the substrate and one of the film.", "interface_dipole_eV": "How far joining raises the film's levels against the substrate's, from where a common vacuum level puts them."}, "search": ["the learned potential PET-MAD, with D3's dispersion, relaxed 32 placings, and has a work of separation of 0.25 J/m² for this one", "Ge₂Sb₂Te₅ ends, before relaxing and in one cell of its face, in Te, Sb at 1.7 Å", "RbN₃ ends, before relaxing and in one cell of its face, in N₂, Rb₂N₂ at 0.8 Å, N₂ at 1.7 Å"], "other_endings": [], "bonding": "shortest distance across 3.41 Å (N–Te, the film's atom first); contacts within 1.17 times their covalent radii and 0.7 Å of both atoms' shortest: Rb–Te 6.4 per nm² at 3.71–4.03 Å", "structure": {"cell_A": [[0.0, 7.35, 0.0], [-12.73, 0.0, 0.0], [0.0, 0.0, 64.8]], "symbols": "Te Sb Te Ge Te Ge Te Sb Te Te Sb Te Ge Te Ge Te Sb Te Te Sb Te Ge Te Ge Te Sb Te Te Sb Te Ge Te Ge Te Sb Te Te Sb Te Ge Te Ge Te Sb Te Te Sb Te Ge Te Ge Te Sb Te Te Sb Te Ge Te Ge Te Sb Te Te Sb Te Ge Te Ge Te Sb Te Te Sb Te Ge Te Ge Te Sb Te Te Sb Te Ge Te Ge Te Sb Te Te Sb Te Ge Te Ge Te Sb Te Te Sb Te Ge Te Ge Te Sb Te N N Rb Rb N N N N N N Rb Rb N N N N N N Rb Rb N N N N N N Rb Rb N N N N N N Rb Rb N N N N N N Rb Rb N N N N N N Rb Rb N N N N N N Rb Rb N N N N N N Rb Rb N N N N N N Rb Rb N N N N N N Rb Rb N N N N N N Rb Rb N N N N", "substrate_atoms": 108, "positions_from_the_learned_potential_A": [[-6.36, 1.23, 6.64], [-8.48, 0.0, 8.34], [-8.48, 2.45, 10.36], [-6.36, 1.22, 12.02], [-8.49, -0.0, 13.74], [-8.49, 2.45, 15.46], [-6.36, 1.22, 17.12], [-8.49, -0.0, 19.15], [-8.49, 2.45, 20.85], [-6.36, 1.22, 23.96], [-8.49, -0.0, 25.66], [-8.49, 2.45, 27.69], [-6.36, 1.22, 29.35], [-8.49, -0.0, 31.07], [-8.49, 2.45, 32.79], [-6.37, 1.21, 34.43], [-8.48, 0.03, 36.45], [-8.5, 2.4, 38.18], [-8.48, 4.9, 6.64], [-10.6, 3.68, 8.34], [-10.61, 6.13, 10.36], [-8.49, 4.9, 12.02], [-10.61, 3.67, 13.74], [-10.61, 6.12, 15.46], [-8.49, 4.9, 17.12], [-10.61, 3.67, 19.15], [-10.61, 6.12, 20.85], [-8.49, 4.9, 23.96], [-10.61, 3.67, 25.66], [-10.61, 6.12, 27.69], [-8.49, 4.9, 29.35], [-10.61, 3.67, 31.07], [-10.61, 6.12, 32.79], [-8.48, 4.89, 34.43], [-10.61, 3.66, 36.46], [-10.62, 6.13, 38.13], [-2.12, 1.23, 6.64], [-4.24, 0.0, 8.34], [-4.24, 2.45, 10.36], [-2.12, 1.22, 12.02], [-4.24, -0.0, 13.74], [-4.24, 2.45, 15.46], [-2.12, 1.22, 17.12], [-4.24, -0.0, 19.15], [-4.24, 2.45, 20.85], [-2.12, 1.22, 23.96], [-4.24, -0.0, 25.66], [-4.24, 2.45, 27.69], [-2.12, 1.22, 29.35], [-4.24, -0.0, 31.07], [-4.24, 2.45, 32.79], [-2.13, 1.24, 34.45], [-4.24, 7.33, 36.46], [-4.24, 2.46, 38.13], [-4.24, 4.9, 6.64], [-6.36, 3.68, 8.34], [-6.36, 6.13, 10.36], [-4.24, 4.9, 12.02], [-6.36, 3.67, 13.74], [-6.36, 6.12, 15.46], [-4.24, 4.9, 17.12], [-6.36, 3.67, 19.15], [-6.36, 6.12, 20.85], [-4.24, 4.9, 23.96], [-6.36, 3.67, 25.66], [-6.36, 6.12, 27.69], [-4.24, 4.9, 29.35], [-6.36, 3.67, 31.07], [-6.36, 6.12, 32.79], [-4.26, 4.9, 34.46], [-6.37, 3.7, 36.45], [-6.36, 6.08, 38.18], [-10.6, 1.23, 6.64], [-12.72, 0.0, 8.34], [-12.73, 2.45, 10.36], [-10.61, 1.22, 12.02], [0.0, 0.0, 13.74], [0.0, 2.45, 15.46], [-10.61, 1.22, 17.12], [0.0, 0.0, 19.15], [0.0, 2.45, 20.85], [-10.61, 1.22, 23.96], [0.0, 0.0, 25.66], [0.0, 2.45, 27.69], [-10.61, 1.22, 29.35], [0.0, 0.0, 31.07], [0.0, 2.45, 32.79], [-10.6, 1.22, 34.46], [-0.01, 0.02, 36.47], [-0.01, 2.49, 38.17], [-12.73, 4.9, 6.64], [-2.12, 3.68, 8.34], [-2.12, 6.13, 10.36], [0.0, 4.9, 12.02], [-2.12, 3.67, 13.74], [-2.12, 6.12, 15.46], [0.0, 4.9, 17.12], [-2.12, 3.67, 19.15], [-2.12, 6.12, 20.85], [0.0, 4.9, 23.96], [-2.12, 3.67, 25.66], [-2.12, 6.12, 27.69], [0.0, 4.9, 29.35], [-2.12, 3.67, 31.07], [-2.12, 6.12, 32.79], [-12.73, 4.91, 34.45], [-2.11, 3.7, 36.47], [-2.13, 6.17, 38.18], [-5.28, 4.3, 58.16], [-9.67, 0.62, 58.16], [-7.48, 2.47, 57.44], [-7.47, 6.14, 57.44], [-4.33, 4.3, 57.47], [-4.25, 0.63, 57.48], [-9.75, 4.31, 56.77], [-5.21, 0.64, 56.78], [-8.34, 0.63, 55.18], [-6.62, 4.31, 55.18], [-4.3, 6.15, 54.46], [-4.3, 2.47, 54.46], [-7.65, 0.63, 54.23], [-7.3, 4.31, 54.22], [-6.97, 0.63, 53.27], [-7.97, 4.31, 53.26], [-4.78, 4.31, 52.24], [-10.16, 0.63, 52.24], [-7.45, 2.47, 51.18], [-7.45, 6.15, 51.18], [-4.28, 4.31, 51.18], [-4.29, 0.64, 51.17], [-10.15, 4.31, 50.12], [-4.78, 0.63, 50.11], [-7.96, 0.63, 49.09], [-6.98, 4.31, 49.09], [-4.27, 6.14, 48.02], [-4.27, 2.47, 48.02], [-7.47, 0.63, 48.03], [-7.47, 4.31, 48.02], [-6.97, 0.63, 46.96], [-7.97, 4.31, 46.95], [-5.03, 4.33, 45.69], [-9.88, 0.65, 45.69], [-7.44, 2.46, 44.7], [-7.48, 6.14, 44.7], [-4.23, 4.36, 44.84], [-4.33, 0.58, 44.83], [-9.79, 4.22, 43.97], [-5.13, 0.55, 43.97], [-8.37, 0.67, 42.34], [-6.52, 4.34, 42.34], [-4.27, 6.14, 41.58], [-4.27, 2.47, 41.82], [-7.41, 0.7, 41.65], [-7.49, 4.37, 41.66], [-6.46, 0.74, 40.97], [-8.44, 4.4, 40.99], [-11.64, 4.3, 58.16], [-3.3, 0.62, 58.16], [-1.11, 2.47, 57.44], [-1.11, 6.14, 57.44], [-10.7, 4.3, 57.47], [-10.61, 0.63, 57.48], [-3.38, 4.31, 56.77], [-11.57, 0.64, 56.78], [-1.97, 0.63, 55.18], [-0.25, 4.31, 55.18], [-10.66, 6.15, 54.46], [-10.66, 2.47, 54.46], [-1.28, 0.63, 54.23], [-0.93, 4.31, 54.22], [-0.6, 0.63, 53.27], [-1.6, 4.31, 53.26], [-11.14, 4.31, 52.24], [-3.8, 0.63, 52.24], [-1.09, 2.47, 51.18], [-1.09, 6.15, 51.18], [-10.65, 4.31, 51.18], [-10.65, 0.64, 51.17], [-3.79, 4.31, 50.12], [-11.15, 0.63, 50.11], [-1.6, 0.63, 49.09], [-0.61, 4.31, 49.09], [-10.64, 6.14, 48.02], [-10.64, 2.47, 48.02], [-1.1, 0.63, 48.03], [-1.11, 4.31, 48.02], [-0.6, 0.63, 46.96], [-1.6, 4.31, 46.95], [-11.39, 4.3, 45.69], [-3.52, 0.62, 45.69], [-1.11, 2.47, 44.7], [-1.08, 6.15, 44.7], [-10.59, 4.26, 44.84], [-10.69, 0.68, 44.84], [-3.43, 4.38, 43.98], [-11.49, 0.7, 43.98], [-2.02, 0.61, 42.35], [-0.15, 4.27, 42.35], [-10.63, 6.14, 41.82], [-10.64, 2.46, 41.57], [-1.06, 0.55, 41.67], [-1.12, 4.23, 41.68], [-0.1, 0.5, 41.0], [-2.08, 4.19, 41.01]], "relaxed_positions_A": [[-6.36, 1.23, 6.64], [-8.48, 0.0, 8.34], [-8.48, 2.45, 10.36], [-6.36, 1.22, 12.02], [-8.49, 0.0, 13.74], [-8.49, 2.45, 15.46], [-6.36, 1.22, 17.12], [-8.49, 0.0, 19.15], [-8.49, 2.45, 20.85], [-6.36, 1.22, 23.96], [-8.49, 0.0, 25.66], [-8.49, 2.45, 27.69], [-6.36, 1.22, 29.35], [-8.49, 0.0, 31.07], [-8.49, 2.45, 32.79], [-6.37, 1.22, 34.45], [-8.48, 0.04, 36.47], [-8.49, 2.43, 38.19], [-8.48, 4.9, 6.64], [-10.6, 3.68, 8.34], [-10.61, 6.13, 10.36], [-8.49, 4.9, 12.02], [-10.61, 3.67, 13.74], [-10.61, 6.12, 15.46], [-8.49, 4.9, 17.12], [-10.61, 3.67, 19.15], [-10.61, 6.12, 20.85], [-8.49, 4.9, 23.96], [-10.61, 3.67, 25.66], [-10.61, 6.12, 27.69], [-8.49, 4.9, 29.35], [-10.61, 3.67, 31.07], [-10.61, 6.12, 32.79], [-8.48, 4.89, 34.45], [-10.61, 3.66, 36.48], [-10.61, 6.14, 38.15], [-2.12, 1.23, 6.64], [-4.24, 0.0, 8.34], [-4.24, 2.45, 10.36], [-2.12, 1.22, 12.02], [-4.24, 0.0, 13.74], [-4.24, 2.45, 15.46], [-2.12, 1.22, 17.12], [-4.24, 0.0, 19.15], [-4.24, 2.45, 20.85], [-2.12, 1.22, 23.96], [-4.24, 0.0, 25.66], [-4.24, 2.45, 27.69], [-2.12, 1.22, 29.35], [-4.24, 0.0, 31.07], [-4.24, 2.45, 32.79], [-2.13, 1.24, 34.47], [-4.24, 7.34, 36.48], [-4.24, 2.47, 38.15], [-4.24, 4.9, 6.64], [-6.36, 3.68, 8.34], [-6.36, 6.13, 10.36], [-4.24, 4.9, 12.02], [-6.36, 3.67, 13.74], [-6.36, 6.12, 15.46], [-4.24, 4.9, 17.12], [-6.36, 3.67, 19.15], [-6.36, 6.12, 20.85], [-4.24, 4.9, 23.96], [-6.36, 3.67, 25.66], [-6.36, 6.12, 27.69], [-4.24, 4.9, 29.35], [-6.36, 3.67, 31.07], [-6.36, 6.12, 32.79], [-4.25, 4.9, 34.48], [-6.37, 3.71, 36.47], [-6.37, 6.11, 38.19], [-10.6, 1.23, 6.64], [-12.72, 0.0, 8.34], [-12.73, 2.45, 10.36], [-10.61, 1.22, 12.02], [0.0, 0.0, 13.74], [0.0, 2.45, 15.46], [-10.61, 1.22, 17.12], [0.0, 0.0, 19.15], [0.0, 2.45, 20.85], [-10.61, 1.22, 23.96], [0.0, 0.0, 25.66], [0.0, 2.45, 27.69], [-10.61, 1.22, 29.35], [0.0, 0.0, 31.07], [0.0, 2.45, 32.79], [-10.6, 1.22, 34.48], [-0.01, 0.03, 36.49], [-0.0, 2.5, 38.19], [-12.73, 4.9, 6.64], [-2.12, 3.68, 8.34], [-2.12, 6.13, 10.36], [0.0, 4.9, 12.02], [-2.12, 3.67, 13.74], [-2.12, 6.12, 15.46], [0.0, 4.9, 17.12], [-2.12, 3.67, 19.15], [-2.12, 6.12, 20.85], [0.0, 4.9, 23.96], [-2.12, 3.67, 25.66], [-2.12, 6.12, 27.69], [0.0, 4.9, 29.35], [-2.12, 3.67, 31.07], [-2.12, 6.12, 32.79], [-12.73, 4.91, 34.47], [-2.11, 3.71, 36.49], [-2.12, 6.17, 38.2], [-5.27, 4.3, 58.13], [-9.66, 0.62, 58.13], [-7.47, 2.47, 57.41], [-7.47, 6.14, 57.4], [-4.33, 4.3, 57.44], [-4.24, 0.63, 57.45], [-9.74, 4.31, 56.74], [-5.2, 0.64, 56.75], [-8.33, 0.63, 55.15], [-6.61, 4.31, 55.15], [-4.29, 6.15, 54.43], [-4.29, 2.47, 54.42], [-7.64, 0.63, 54.19], [-7.29, 4.31, 54.19], [-6.96, 0.63, 53.24], [-7.96, 4.31, 53.23], [-4.77, 4.31, 52.21], [-10.15, 0.64, 52.21], [-7.45, 2.47, 51.14], [-7.45, 6.15, 51.14], [-4.28, 4.31, 51.15], [-4.28, 0.64, 51.14], [-10.14, 4.31, 50.08], [-4.78, 0.63, 50.07], [-7.96, 0.63, 49.06], [-6.97, 4.31, 49.05], [-4.27, 6.14, 47.99], [-4.26, 2.47, 47.99], [-7.46, 0.63, 47.99], [-7.46, 4.31, 47.99], [-6.96, 0.63, 46.93], [-7.96, 4.31, 46.92], [-5.04, 4.32, 45.69], [-9.87, 0.64, 45.69], [-7.44, 2.46, 44.67], [-7.47, 6.14, 44.67], [-4.23, 4.36, 44.84], [-4.32, 0.58, 44.84], [-9.78, 4.21, 43.98], [-5.13, 0.54, 43.98], [-8.36, 0.66, 42.33], [-6.54, 4.34, 42.34], [-4.27, 6.15, 41.61], [-4.27, 2.47, 41.86], [-7.4, 0.7, 41.64], [-7.5, 4.37, 41.64], [-6.45, 0.75, 40.96], [-8.45, 4.41, 40.97], [-11.63, 4.3, 58.13], [-3.3, 0.62, 58.13], [-1.11, 2.47, 57.41], [-1.1, 6.14, 57.4], [-10.69, 4.3, 57.44], [-10.61, 0.63, 57.45], [-3.37, 4.31, 56.74], [-11.56, 0.64, 56.75], [-1.96, 0.63, 55.15], [-0.25, 4.31, 55.15], [-10.66, 6.15, 54.43], [-10.65, 2.47, 54.42], [-1.28, 0.63, 54.19], [-0.93, 4.31, 54.19], [-0.6, 0.63, 53.24], [-1.6, 4.31, 53.23], [-11.14, 4.31, 52.21], [-3.79, 0.64, 52.21], [-1.08, 2.47, 51.14], [-1.08, 6.15, 51.14], [-10.64, 4.31, 51.15], [-10.65, 0.64, 51.14], [-3.78, 4.31, 50.08], [-11.14, 0.63, 50.07], [-1.59, 0.63, 49.06], [-0.61, 4.31, 49.05], [-10.63, 6.14, 47.99], [-10.63, 2.47, 47.99], [-1.1, 0.63, 47.99], [-1.1, 4.31, 47.99], [-0.6, 0.63, 46.93], [-1.6, 4.31, 46.92], [-11.4, 4.3, 45.69], [-3.51, 0.62, 45.69], [-1.11, 2.48, 44.67], [-1.07, 6.16, 44.67], [-10.59, 4.25, 44.84], [-10.69, 0.68, 44.84], [-3.42, 4.4, 43.98], [-11.49, 0.72, 43.98], [-2.01, 0.61, 42.35], [-0.16, 4.28, 42.35], [-10.63, 6.14, 41.86], [-10.64, 2.46, 41.6], [-1.05, 0.56, 41.66], [-1.13, 4.24, 41.66], [-0.09, 0.51, 40.98], [-2.09, 4.19, 40.99]], "largest_force_eV_per_A": 0.03}, "notes_on_the_results": {"warnings": ["The slab of RbN₃ carries a field, by which its levels are put 0.21 eV higher at the interface than in its middle. The values are less sure for that.", "In the joined cell, through much of the slab of RbN₃, some distances between neighbours have changed by about 0.4 Å beyond any strain, so it may no longer have the structure that is named."]}, "run_times": ["structure search with the learned potential PET-MAD and D3 (204 atoms): 502 s on 16 vCPUs (AMD EPYC).", "r²SCAN+rVV10 potentials and edges of a bulk crystal in our DFT code, 2 runs (8 to 9 atoms): 7 to 9 s each on 16 vCPUs (AMD EPYC).", "HSE06 band edges of a bulk crystal in our DFT code, 2 runs (8 to 9 atoms): 7 to 17 s each on 16 vCPUs (AMD EPYC).", "r²SCAN+rVV10 relaxation of a slab in our DFT code, 3 runs (96 to 204 atoms): 75 to 604 s each on 16 vCPUs (Intel Xeon).", "r²SCAN+rVV10 single point of a slab in our DFT code, 3 runs (96 to 204 atoms): 78 to 387 s each on 16 vCPUs (Intel Xeon)."]}